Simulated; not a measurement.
{"title": "Electromigration barriers: the Ir interstitial in Al3Ir", "crystal": {"formula": "Al3Ir", "structure": "space group P6_3/mmc", "space group": "P6_3/mmc (194)", "r²SCAN conventional cell's edges in Å, and its angles": [4.272, 4.272, 7.746, 90.0, 90.0, 120.0]}, "method": "Plane-wave PAW DFT in our DFT code, in a periodic cell of 192 sites, at the perfect crystal's lattice at 0 K, with no spin–orbit coupling or zero-point energy. The learned potential PET-MAD proposed the starting structures, and gives none of the values. Structures and vibrations are r²SCAN's, without spin, with 0.25 eV of Gaussian smearing and k-points about 0.25 Å⁻¹ apart. Energies are single points on an interpolated mesh that is three times as fine, extrapolated from 0.15 eV of smearing to none, each with a search for lower electronic and magnetic states at 0.41 Å⁻¹. PBEsol and RPBE take those structures, scaled to their own volumes of the crystal. The smooth cutoff's middle is 570 eV in r²SCAN and 360 eV in the others. Each energy is corrected to zero pressure, by r²SCAN's stress and bulk modulus. In our usual cell, of 144 sites, the defect came too near its own image, so the whole search was repeated in this wider one. The runs below include every cell's, and our tests of size began from the usual cells. The chemical potentials come from a bulk cell of 144 sites, with this defect's own free energy taken from the wider one. The vibrations of form 2, form 4, the saddle of hop 4 and the saddle of hop 6 were run separately, in 179 minutes on an H100, and aren't among its listed runs.", "lab_check": "This method missed its lab check. The main method differed from the measured values of 12 energies of vacancies' formation and migration by 12% on average; 5 elements' activation energies of self-diffusion by 3% on average; 5 elements' diffusion coefficients at high temperatures by a factor of 6.9 on average (all too low); 7 tracers' activation energies in compounds by 27% on average (5 too high); and 4 tracers' diffusion coefficients in compounds by a factor of 110 on average (all too low). Those are in Al, Co, Cu, Mo, MoSi2, Ni2Si, Ni3Al, NiAl, TiAl and W, and we found no firm value for Ru, Rh or Ir. Only the compounds' tracers were outside our limits. Compounds were taken as exactly stoichiometric, though a slight excess of one element can move their energies by more than these misses.", "our_tests": "In r²SCAN, in five or six crystals of high symmetry, cells of over twice the size moved 24 single defects' formation energies by 2% on average (0.13 eV at most), and 10 vacancies' barriers by 2% (0.08 eV). One of those cells' 9 searches for an interstitial missed its lowest form, by 0.2 eV. Denser k-points moved such energies by under 1% on average, and prefactors by up to threefold. A second search, on another potential, repeated 20 of 20 defects' barriers, and VASP's single points differed on 13 by under 1% on average (0.04 eV at most). A search can still miss a lower form or route. ", "about": "As this defect travels it carries 1 Ir atom with it. A migration barrier is the highest saddle of the lowest route found on which the defect advances without end, over the lowest form that has the same atoms, which needn't lie on that route. How much it carries depends on its number too, so the activation energy adds its formation energy, with atoms taken from or given to the bulk. That is an effective energy at 300 °C, with the chemical potentials that the bulk's single defects set at the exact composition. Rates are from classical harmonic transition-state theory, with the forms in equilibrium with each other, and are poor for barriers under about 0.15 eV. All methods use r²SCAN's vibrations of all the free atoms, in which any mode under 1.0 THz counts as that, but for a saddle's unstable one. Diffusion is that of a walk on the listed hops. A hop with no prefactor of its own takes that of r²SCAN's limiting one, and a form with no vibrations of its own takes the entropy of r²SCAN's lowest. The walk's count of parallel paths can be threefold off. The temperatures stand for a working chip, an accelerated test and the hottest step in making its wiring, at zero pressure. The current's force isn't calculated here. Lengths are in Å, volumes in Å³, charges in e and moments in μB. Directions have three indices. Bader charges are rough, and are left out where the program found their basins unstable.", "search": {"about": "The potential tried the extra atom's hops, alone and in exchange with a neighbour. The defect could have at most two further misplaced atoms or empty sites, within about 5 Å. It sought no saddle over 7 eV. r²SCAN screened the likely hops by single points, and refined the lowest routes by climbing-image elastic bands.", "on the potential": {"forms": 21, "elastic bands": 483}, "in r²SCAN": {"single points": 41, "relaxations": 12, "elastic bands": 17}}, "supercell": [[12.8153, -7.3989, 0.0], [0.0, 14.7978, 0.0], [0.0, 0.0, 15.4911]], "perfect crystal, in r²SCAN": {"Al": {"mean Bader charge": 1.98, "mean Bader volume": 6.33}, "Ir": {"mean Bader charge": -5.96, "mean Bader volume": 42.2}}, "forms, with energies over each method's lowest": [{"form": 1, "energy, eV": {"r²SCAN": 0.0, "PBEsol": 0.0, "RPBE": 0.0}, "in r²SCAN": {"parts": [{"part": "Ir interstitial", "neighbours": {"Al": "1 at 2.36, 1 at 2.42, 1 at 2.43, 1 at 2.46, 1 at 2.51, 1 at 2.53, 1 at 2.62", "Ir": "2 at 2.85, 1 at 2.95"}}], "dumbbell": "Ir and Al share Al's site, 2.36 Å apart along about ⟨010⟩.", "other atoms far off any site, with that distance": [["Al", 1.19], ["Al", 0.91], ["Al", 0.89], ["Al", 0.87], ["Al", 0.86], ["Al", 0.76], ["Al", 0.71], ["Al", 0.64], ["Al", 0.63]], "structure": {"elements, in order": "Al144Ir49", "positions": [[0.0173, 0.0625, 2.084], [-0.0487, 0.0527, 6.4452], [1.9734, 1.2845, 0.6881], [2.8498, 0.7134, 3.3351], [0.0328, 4.9788, 8.378], [-0.0143, 0.0005, 9.5376], [0.0019, -0.0087, 13.5705], [0.0312, 2.4507, 12.2188], [2.0511, 1.2552, 8.3921], [2.143, 1.2021, 10.9901], [-0.0455, 2.5, 14.8195], [6.3025, -3.681, 2.0522], [6.4283, -3.7951, 5.7754], [6.5625, -1.3327, 4.5674], [8.4466, -2.3848, 0.6127], [8.5885, -2.4949, 3.2313], [6.2743, -1.2086, 7.1512], [6.3964, -3.6833, 9.6915], [6.4281, -3.6996, 13.5726], [6.3873, -1.2327, 12.2766], [8.5034, -2.4429, 8.3475], [8.5438, -2.4832, 10.9994], [6.2874, -1.1814, 14.9229], [4.2962, 0.0143, 1.0794], [4.2457, 0.0012, 5.4907], [4.1779, 2.6398, 4.5649], [6.5782, 1.3122, 0.7156], [5.7432, 0.8759, 3.3436], [4.2437, 2.3696, 7.1686], [4.2817, 0.0062, 9.6179], [4.2887, 0.008, 13.7235], [4.2605, 2.4553, 12.2896], [6.4564, 1.2577, 8.3771], [6.3675, 1.2196, 11.0183], [4.2768, 2.3411, 14.9251], [2.0842, 3.6016, 2.1144], [2.0672, 3.8004, 5.8086], [-0.0906, 4.803, 3.3101], [4.2625, 4.8017, 0.6249], [4.2819, 4.9848, 3.2426], [2.1717, 6.2551, 7.1228], [2.1383, 3.6884, 9.7132], [2.1438, 3.7172, 13.5924], [2.1091, 6.1728, 12.2341], [4.2655, 4.898, 8.3535], [4.2669, 4.9402, 11.0065], [2.1701, 6.1832, 14.8826], [-0.0042, 7.3586, 1.9751], [2.0758, 6.1418, 4.5056], [0.6456, 10.1448, 4.4426], [2.106, 8.7051, 0.5941], [2.2414, 8.4513, 3.1865], [-0.2632, 9.9065, 7.0828], [0.0035, 7.3855, 9.693], [0.0001, 7.4079, 13.5697], [0.0375, 9.8675, 12.2254], [2.0913, 8.7286, 8.2992], [2.1586, 8.6543, 10.9435], [-0.0523, 9.8857, 14.8649], [10.5832, -3.636, 1.7825], [10.7424, -3.646, 5.6499], [10.6676, -1.1218, 4.4842], [0.0491, 4.9318, 0.6403], [0.2376, 1.9682, 4.3129], [10.6932, -1.2494, 7.1225], [10.6564, -3.7009, 9.6111], [10.6878, -3.6983, 13.4928], [10.6661, -1.2035, 12.2449], [-0.0187, 7.5467, 5.7612], [-0.0362, 4.9168, 10.9972], [10.691, -1.2604, 14.8848], [8.5641, 0.0935, 2.1208], [8.5005, -0.0353, 5.9144], [8.3589, 2.3488, 4.4206], [10.6754, 1.1941, 0.6652], [10.8071, 1.4244, 3.3383], [8.5889, 2.5001, 7.0944], [8.5397, 0.0035, 9.7511], [8.5453, -0.0157, 13.615], [8.5035, 2.443, 12.2419], [10.6219, 1.1831, 8.4026], [10.6922, 1.2748, 11.015], [8.6097, 2.5094, 14.8582], [6.4702, 3.6567, 2.0975], [6.3595, 3.6774, 5.8722], [6.5118, 6.1174, 4.4841], [8.5047, 4.9597, 0.6576], [8.7528, 4.9322, 3.3228], [6.3932, 6.1824, 7.1207], [6.4093, 3.6997, 9.7367], [6.3965, 3.7114, 13.606], [6.435, 6.1501, 12.2462], [8.4821, 4.9246, 8.3942], [8.5815, 4.9232, 11.0086], [6.375, 6.1813, 14.8882], [4.2805, 7.2867, 1.7901], [4.3528, 7.4334, 5.6361], [3.8079, 10.2676, 4.3312], [6.4316, 8.6602, 0.6486], [6.2367, 8.6442, 3.3211], [4.3991, 9.7456, 7.0298], [4.2611, 7.3805, 9.6197], [4.2785, 7.4048, 13.488], [4.2701, 9.9007, 12.2121], [6.4668, 8.6358, 8.3823], [6.3787, 8.6214, 10.9993], [4.2924, 9.8023, 14.8234], [2.1949, 11.0389, 2.2084], [2.1359, 11.0293, 6.6715], [2.2224, -2.4192, 4.4343], [4.1787, -2.6595, 0.6877], [4.3347, -1.5628, 3.2737], [2.271, -1.0884, 6.9508], [2.1315, 11.0832, 9.4722], [2.1321, 11.0973, 13.5722], [2.1533, -1.2303, 12.2329], [4.2014, -2.5519, 8.3351], [4.2424, -2.4542, 10.9619], [2.2311, -1.1734, 14.8249], [10.748, 3.7488, 1.7861], [10.6326, 3.6614, 5.4867], [11.1381, 6.515, 4.4566], [0.1532, 12.3814, 0.5692], [-0.0994, 12.3222, 3.1503], [10.636, 5.9278, 7.1004], [10.6896, 3.7093, 9.612], [10.6726, 3.6974, 13.4681], [10.7016, 6.1979, 12.2235], [0.1185, 12.381, 8.3316], [0.0223, 12.3338, 10.9439], [10.687, 6.1096, 14.8628], [8.4989, 7.4264, 2.0018], [8.6537, 7.3169, 5.8033], [8.4971, -4.9782, 4.4999], [10.7012, -6.2222, 0.598], [10.6206, -5.9783, 3.197], [8.6229, -4.9353, 7.1241], [8.5376, 7.4143, 9.6984], [8.553, 7.3953, 13.5832], [8.5394, -4.9608, 12.2382], [10.734, -6.2469, 8.2956], [10.7036, -6.1471, 10.9513], [8.5627, -4.9028, 14.8821], [-0.0275, 2.6147, 7.0548], [-0.151, 2.574, 1.8245], [2.2007, 1.4154, 5.9648], [-0.0194, 2.5155, 9.6914], [2.0942, 1.2699, 13.5314], [6.4896, -1.2134, 1.9483], [8.5522, -2.5004, 5.799], [6.4214, -1.2192, 9.7062], [8.5679, -2.4797, 13.5492], [4.2837, 2.5026, 1.9536], [6.4141, 1.2292, 5.8459], [4.2889, 2.4767, 9.7306], [6.4763, 1.2741, 13.5597], [2.1279, 6.0931, 1.9446], [4.2662, 4.9813, 5.8031], [2.1349, 6.1399, 9.6905], [4.272, 4.9598, 13.5587], [0.0056, 9.8177, 1.908], [2.212, 8.5794, 5.7774], [-0.0509, 9.8161, 9.6953], [2.1371, 8.6254, 13.5221], [10.6481, -1.2034, 1.9326], [-0.0269, 5.1161, 5.854], [10.666, -1.2336, 9.6952], [-0.0021, 4.9524, 13.5438], [8.6589, 2.5408, 1.8965], [10.5708, 1.1957, 5.8679], [8.5431, 2.469, 9.6944], [10.6828, 1.2316, 13.5645], [6.414, 6.1174, 1.9348], [8.4771, 4.8652, 5.8631], [6.4067, 6.1588, 9.6957], [8.5406, 4.9382, 13.5529], [4.2865, 9.6877, 1.8469], [6.5485, 8.5366, 5.8584], [4.3259, 9.8188, 9.6795], [6.4232, 8.624, 13.5525], [2.2125, -1.29, 1.7601], [4.3623, -2.5113, 5.8282], [2.1636, -1.1994, 9.7027], [4.2818, -2.5264, 13.5229], [10.6224, 6.2077, 1.8919], [-0.0698, 12.2078, 5.8983], [10.6259, 6.1604, 9.6893], [-0.0121, 12.3184, 13.5077], [8.4715, -4.8968, 1.9362], [10.6401, -6.0626, 5.778], [8.5183, -4.9155, 9.6982], [10.6783, -6.1643, 13.5229], [0.9036, -0.4673, 4.2702]]}}}, {"form": 2, "energy, eV": {"r²SCAN": 0.07, "PBEsol": 0.03, "RPBE": 0.08}, "in r²SCAN": {"parts": [{"part": "Ir on Al's site", "site's multiplicity and symmetry": "4, 3m."}, {"part": "Al interstitial", "neighbours": {"Al": "1 at 2.44, 2 at 2.56, 1 at 2.61, 1 at 2.65, 1 at 2.75, 1 at 2.99", "Ir": "2 at 2.62, 1 at 2.64, 1 at 2.85"}}], "dumbbell": "Al and Al share Al's site, 2.44 Å apart along about ⟨100⟩.", "the parts' distances from each other, from an antisite's lattice site": [2.46], "other atoms far off any site, with that distance": [["Al", 1.38], ["Al", 0.92], ["Al", 0.92], ["Al", 0.88], ["Al", 0.87], ["Al", 0.83], ["Al", 0.73], ["Al", 0.62]], "its vibrations' entropy over form 1's, with thermal expansion, in k": -0.5, "its share of these defects at 300 °C": 0.06}}, {"form": 3, "energy, eV": {"r²SCAN": 0.15, "PBEsol": 0.25, "RPBE": 0.32}, "in r²SCAN": {"parts": [{"part": "Ir on Al's site", "site's multiplicity and symmetry": "4, 3m."}, {"part": "Al interstitial", "neighbours": {"Al": "1 at 2.43, 3 at 2.55, 1 at 2.67, 1 at 2.69, 1 at 2.76, 1 at 2.91", "Ir": "2 at 2.51, 1 at 2.63"}}], "dumbbell": "Al and Al share Al's site, 2.43 Å apart along about ⟨110⟩.", "the parts' distances from each other, from an antisite's lattice site": [5.28], "other atoms far off any site, with that distance": [["Al", 1.34], ["Al", 0.91], ["Al", 0.91], ["Al", 0.65], ["Al", 0.65]]}}, {"form": 4, "energy, eV": {"r²SCAN": 0.42, "PBEsol": 0.44, "RPBE": 0.53}, "in r²SCAN": {"parts": [{"part": "Ir interstitial", "neighbours": {"Al": "1 at 2.36, 2 at 2.43, 1 at 2.45, 1 at 2.50, 2 at 2.64", "Ir": "1 at 2.82, 1 at 2.88"}}], "other atoms far off any site, with that distance": [["Al", 1.04], ["Al", 0.88], ["Al", 0.78], ["Al", 0.74], ["Al", 0.7]], "its vibrations' entropy over form 1's, with thermal expansion, in k": 2.2}}, {"form": 5, "energy, eV": {"r²SCAN": 0.81, "PBEsol": 0.6, "RPBE": 0.88}, "in r²SCAN": {"parts": [{"part": "Ir interstitial", "neighbours": {"Al": "1 at 2.40, 4 at 2.51, 3 at 2.62", "Ir": "3 at 2.98"}}], "other atoms far off any site, with that distance": [["Al", 0.92]]}}, {"form": 6, "energy, eV": {"r²SCAN": 0.89, "PBEsol": 0.68, "RPBE": 0.97}, "in r²SCAN": {"parts": [{"part": "Ir interstitial", "neighbours": {"Al": "8 at 2.55"}}], "other atoms far off any site, with that distance": [["Al", 0.62], ["Al", 0.62]]}}], "hops, with energies likewise": [{"hop": 1, "from form": 5, "to form": 5, "moves": ["Ir goes 0.91 Å along about ⟨001⟩", "Al goes 0.81 Å along about ⟨001⟩, from off the sites to Al's site", "Al goes 0.81 Å along about ⟨001⟩, from Al's site to off the sites"], "saddle, eV": {"r²SCAN": 0.89, "PBEsol": 0.68, "RPBE": 0.97}}, {"hop": 2, "from form": 6, "to form": 5, "moves": ["Al goes 0.51 Å along about ⟨001⟩", "Ir goes 0.45 Å along about ⟨001⟩", "Al goes 0.39 Å along about ⟨001⟩"], "saddle, eV": {"r²SCAN": 0.89, "PBEsol": 0.68, "RPBE": 0.97}, "note": "Its highest point is an end."}, {"hop": 3, "from form": 5, "to form": 4, "moves": ["Ir goes 1.21 Å along about ⟨21-1⟩", "Al goes 1.08 Å, from Al's site to off the sites", "Al goes 1.0 Å along about ⟨001⟩, from off the sites to Al's site", "Al goes 0.95 Å along about ⟨001⟩, from Al's site to off the sites"], "saddle, eV": {"r²SCAN": 0.84, "PBEsol": 0.71, "RPBE": 0.9}, "note": "To within 0.15 Å, its saddle is also that of hops 4, 5 and 6, and they share its rate in the diffusion."}, {"hop": 4, "from form": 4, "to form": 5, "moves": ["Al goes 1.02 Å along about ⟨210⟩, from off the sites to Al's site", "Al goes 0.94 Å along about ⟨001⟩, from off the sites to Al's site", "Ir goes 0.83 Å along about ⟨1-10⟩", "Al goes 0.76 Å"], "saddle, eV": {"r²SCAN": 0.84, "PBEsol": 0.71, "RPBE": 0.9}, "r²SCAN Vineyard prefactor from form 1, THz": 11000.0, "note": "To within 0.15 Å, its saddle is also that of hops 3, 5 and 6, and they share its rate in the diffusion."}, {"hop": 5, "from form": 6, "to form": 1, "moves": ["Al goes 1.2 Å, from Al's site to off the sites", "Ir goes 1.09 Å", "Al goes 0.92 Å along about ⟨001⟩, from Al's site to off the sites", "Al goes 0.91 Å along about ⟨001⟩, from Al's site to off the sites", "Al goes 0.9 Å along about ⟨120⟩, from Al's site to off the sites"], "saddle, eV": {"r²SCAN": 0.84, "PBEsol": 0.71, "RPBE": 0.9}, "note": "To within 0.15 Å, its saddle is also that of hops 3, 4 and 6, and they share its rate in the diffusion."}, {"hop": 6, "from form": 5, "to form": 1, "moves": ["Ir goes 1.33 Å", "Al goes 1.23 Å, from Al's site to off the sites", "Al goes 1.07 Å along about ⟨001⟩, from off the sites to Al's site", "Al goes 0.93 Å along about ⟨001⟩, from Al's site to off the sites"], "saddle, eV": {"r²SCAN": 0.84, "PBEsol": 0.71, "RPBE": 0.9}, "r²SCAN Vineyard prefactor from form 1, THz": 11000.0, "note": "To within 0.15 Å, its saddle is also that of hops 3, 4 and 5, and they share its rate in the diffusion."}, {"hop": 7, "from form": 4, "to form": 1, "moves": ["Ir goes 2.67 Å along about ⟨010⟩", "Al goes 1.06 Å", "Al swings aside and back"], "saddle, eV": {"r²SCAN": 1.03, "PBEsol": 1.01, "RPBE": 1.14}, "r²SCAN Vineyard prefactor from form 1, THz": 200.0}, {"hop": 8, "from form": 4, "to form": 4, "moves": ["Ir goes 2.82 Å along about ⟨-111⟩, from Ir's site to off the sites", "Ir goes 2.82 Å along about ⟨1-11⟩, from off the sites to Ir's site", "Al goes 0.99 Å, from Al's site to off the sites", "Al goes 0.74 Å", "Al goes 0.99 Å, from off the sites to Al's site"], "saddle, eV": {"r²SCAN": 2.35, "PBEsol": 2.04, "RPBE": 2.07}, "r²SCAN Vineyard prefactor from form 1, THz": 4900.0, "note": "To within 0.15 Å, its saddle is also that of hop 9, and they share its rate in the diffusion."}, {"hop": 9, "from form": 4, "to form": 1, "moves": ["Ir goes 2.68 Å along about ⟨-122⟩, from Ir's site to off the sites", "Ir goes 2.79 Å along about ⟨1-11⟩, from off the sites to Ir's site", "Al goes 1.15 Å, from Al's site to off the sites", "Al goes 0.76 Å", "Al goes 0.93 Å, from off the sites to Al's site"], "saddle, eV": {"r²SCAN": 2.35, "PBEsol": 2.04, "RPBE": 2.07}, "r²SCAN Vineyard prefactor from form 1, THz": 4900.0, "note": "To within 0.15 Å, its saddle is also that of hop 8, and they share its rate in the diffusion."}], "directions": {"in the basal plane": {"the hops in one period of r²SCAN's route, each in some orientation and sense": [7, 6, 3], "limiting hop": {"r²SCAN": 7, "PBEsol": 7, "RPBE": 7}, "migration barrier, eV": {"r²SCAN": 1.03, "PBEsol": 1.01, "RPBE": 1.14, "spread": "0.13 eV, or 12% of their mean size"}, "r²SCAN migration volume": -4.4, "rates": {"r²SCAN unstable mode, i THz": 1.7, "r²SCAN Vineyard prefactor from form 1, in the fixed cell, THz": 200.0, "prefactor with thermal expansion, as used, THz": 42.0, "log10 of the passages over one such saddle each way, per second, over the number of defects in the lowest form": {"100 °C": {"r²SCAN": -0.3, "PBEsol": 0.0, "RPBE": -1.7, "spread": 1.7}, "300 °C": {"r²SCAN": 4.6, "PBEsol": 4.8, "RPBE": 3.6, "spread": 1.2}, "400 °C": {"r²SCAN": 5.9, "PBEsol": 6.1, "RPBE": 5.1, "spread": 1.0}}}, "log10 of the defect's own diffusion coefficient at 300 °C, in cm²/s": {"r²SCAN": -10.5, "PBEsol": -10.3, "RPBE": -11.4}, "limiting saddle, in r²SCAN": {"moving atoms": [{"element": "Ir", "off the straight line": 0.16, "neighbours": {"Al": "1 at 2.36, 1 at 2.39, 1 at 2.41, 1 at 2.58, 1 at 2.63, 2 at 2.73", "Ir": "1 at 2.75, 1 at 2.78"}, "Bader charge": -3.09, "Bader volume": 27.0}, {"element": "Al", "off the straight line": 0.13, "neighbours": {"Ir": "1 at 2.57, 1 at 2.58, 1 at 2.60, 1 at 2.72", "Al": "1 at 2.70, 1 at 2.75, 1 at 2.76, 1 at 2.97, 1 at 3.03, 1 at 3.13, 1 at 3.20, 1 at 3.23"}, "Bader charge": 1.83, "Bader volume": 7.3}, {"element": "Al", "off the straight line": 0.38, "neighbours": {"Ir": "1 at 2.36, 1 at 2.54, 1 at 2.63", "Al": "1 at 2.50, 1 at 2.55, 1 at 2.57, 1 at 2.59, 1 at 2.66, 1 at 2.68, 1 at 3.02"}, "Bader charge": 0.85, "Bader volume": 10.2}], "structure": {"elements, in order": "Al144Ir49", "positions": [[-0.0019, -0.0061, 1.8888], [-0.0185, 0.078, 5.9598], [2.1618, 1.242, 0.6325], [2.0968, 1.2483, 3.2663], [0.0513, 4.96, 8.4003], [-0.0932, 0.1524, 9.1843], [0.0067, -0.002, 13.4928], [-0.0344, 2.5034, 12.2902], [2.2972, 1.2597, 8.406], [2.0005, 1.2078, 11.0117], [0.006, 2.4417, 14.8796], [6.4011, -3.7005, 1.9134], [6.4623, -3.7055, 5.7657], [6.4261, -1.2264, 4.5043], [8.5617, -2.4971, 0.6217], [8.5391, -2.5057, 3.2729], [6.4088, -1.2718, 7.1326], [6.3739, -3.7076, 9.5482], [6.4182, -3.6921, 13.4947], [6.4225, -1.2025, 12.24], [8.551, -2.4331, 8.3821], [8.5101, -2.5382, 11.0069], [6.4078, -1.264, 14.8783], [4.2694, -0.001, 1.9739], [4.2827, -0.0226, 5.8469], [4.2775, 2.413, 4.4788], [6.4095, 1.206, 0.6194], [6.4355, 1.2283, 3.2515], [4.3273, 2.493, 7.1105], [4.2686, 0.0047, 9.7533], [4.2748, -0.0006, 13.5688], [4.2224, 2.4515, 12.2114], [6.4312, 1.1938, 8.3636], [6.404, 1.269, 10.9984], [4.2847, 2.4727, 14.8631], [2.1574, 3.7032, 1.9347], [2.183, 3.7205, 5.7102], [0.0297, 4.8981, 3.2709], [4.2848, 4.9517, 0.6112], [4.2952, 4.9186, 3.2511], [2.1403, 6.19, 7.1254], [2.2538, 3.7604, 9.7257], [2.123, 3.6987, 13.5766], [2.1667, 6.169, 12.2303], [4.277, 4.9612, 8.3716], [4.3589, 4.9654, 11.0015], [2.1149, 6.1709, 14.8735], [0.0075, 7.3836, 1.9396], [2.1464, 6.1807, 4.4885], [0.0269, 9.8799, 4.4945], [2.1391, 8.6399, 0.6207], [2.146, 8.6422, 3.2529], [-0.0095, 9.854, 7.1217], [0.0172, 7.411, 9.6777], [-0.001, 7.4127, 13.5178], [0.0192, 9.9416, 12.2103], [2.1551, 8.6928, 8.3606], [2.1303, 8.6403, 10.9936], [-0.0136, 9.8466, 14.861], [10.685, -3.7218, 1.9503], [10.7849, -3.8396, 6.1098], [10.6934, -1.348, 4.5284], [0.0044, 4.9137, 0.6387], [-0.1069, 2.413, 4.5149], [10.7121, -1.2399, 7.1374], [10.7008, -3.6458, 9.6572], [10.6734, -3.6841, 13.5731], [10.657, -1.2334, 12.2368], [0.0017, 7.3995, 5.7926], [0.0278, 4.9436, 11.0242], [10.7036, -1.2305, 14.8829], [8.5535, -0.0306, 1.9478], [8.5707, -0.0024, 5.8428], [8.5739, 2.434, 4.5073], [10.6705, 1.2278, 0.6339], [10.699, 1.1802, 3.2783], [8.5507, 2.5359, 7.16], [8.5377, -0.0278, 9.7462], [8.5481, -0.0008, 13.6082], [8.5536, 2.4023, 12.2708], [10.6576, 1.2139, 8.3717], [10.7081, 1.239, 11.0053], [8.536, 2.4835, 14.8817], [6.4195, 3.6849, 1.9055], [6.4007, 3.6585, 5.7424], [6.4324, 6.1845, 4.4843], [8.5657, 4.9283, 0.6082], [8.5303, 4.8943, 3.2329], [6.3743, 6.1047, 7.1057], [6.4644, 3.6945, 9.5916], [6.3833, 3.6916, 13.512], [6.4523, 6.223, 12.2109], [8.5526, 5.1728, 8.3311], [8.542, 4.7649, 10.9999], [6.4477, 6.1694, 14.8386], [4.2805, 7.4042, 1.9509], [4.2547, 7.4026, 5.8026], [4.2753, 9.867, 4.5204], [6.403, 8.6179, 0.6231], [6.4202, 8.657, 3.2512], [4.3954, 9.8525, 7.1813], [4.3019, 7.4698, 9.6399], [4.2559, 7.3911, 13.5701], [4.2038, 9.8891, 12.2799], [6.6761, 8.445, 8.3359], [6.285, 8.7884, 11.0054], [4.2974, 9.8727, 14.8903], [2.125, 11.1041, 1.943], [2.1779, 11.0988, 5.8571], [2.1156, -1.2179, 4.5125], [4.2508, -2.4537, 0.6299], [4.2731, -2.4724, 3.2716], [2.0851, -1.1874, 7.1327], [2.0794, 11.1537, 9.7464], [2.1338, 11.1089, 13.6062], [2.1606, -1.2432, 12.2244], [4.2018, -2.4359, 8.3671], [4.3109, -2.4758, 11.001], [2.1138, -1.2092, 14.8723], [10.6807, 3.6749, 1.9435], [10.7014, 3.708, 5.7806], [10.6382, 6.1935, 4.4287], [-0.0283, 12.3219, 0.599], [-0.0066, 12.3463, 3.249], [10.7817, 6.1669, 7.0469], [10.668, 3.6757, 9.6332], [10.6915, 3.7065, 13.525], [10.5943, 6.2561, 12.1867], [-0.002, 12.3131, 8.3676], [-0.0489, 12.5086, 10.9739], [10.6538, 6.1739, 14.7993], [8.5366, 7.3808, 1.9034], [8.4775, 7.3369, 5.9628], [8.6351, -5.0018, 4.4783], [10.6569, -6.1718, 0.55], [10.6789, -6.2107, 3.1162], [8.614, -4.8613, 7.1091], [8.4604, 7.3596, 10.6988], [8.5234, 7.3903, 13.3578], [8.6305, -5.0224, 12.2134], [9.2454, -7.0357, 8.3601], [10.8335, -6.1147, 10.7541], [8.5053, -4.9666, 14.8215], [0.3126, 2.5495, 7.2051], [0.0217, 2.4661, 1.927], [2.1964, 1.26, 5.8129], [0.1836, 2.6171, 9.8549], [2.1491, 1.2321, 13.5783], [6.4049, -1.2389, 1.9471], [8.604, -2.465, 5.8307], [6.3959, -1.2419, 9.6902], [8.5448, -2.4465, 13.5651], [4.2868, 2.4609, 1.932], [6.415, 1.197, 5.8033], [4.3538, 2.4723, 9.6652], [6.4074, 1.2201, 13.5603], [2.15, 6.1711, 1.9379], [4.3009, 4.9412, 5.8047], [2.1811, 6.2332, 9.6789], [4.2476, 4.9255, 13.5574], [0.002, 9.851, 1.9349], [2.1236, 8.6353, 5.8018], [-0.0112, 9.863, 9.67], [2.1246, 8.6436, 13.5609], [10.6909, -1.2608, 1.957], [0.0592, 4.9493, 5.8167], [10.6861, -1.1995, 9.6883], [0.0003, 4.955, 13.5876], [8.5501, 2.4354, 1.9397], [10.7003, 1.2373, 5.8194], [8.5592, 2.4064, 9.7161], [10.6809, 1.2319, 13.5682], [6.4062, 6.1522, 1.917], [8.5192, 4.8197, 5.7545], [6.3625, 6.1369, 9.6831], [8.5325, 4.8459, 13.5786], [4.262, 9.8734, 1.9483], [6.333, 8.6492, 5.7729], [4.1959, 9.9422, 9.7298], [6.3303, 8.6661, 13.5909], [2.1315, -1.2312, 1.9438], [4.3152, -2.4773, 5.8142], [2.0899, -1.1808, 9.6666], [4.2696, -2.4603, 13.5622], [10.6771, 6.1394, 1.8569], [0.0476, 12.3212, 5.8027], [10.6414, 6.1037, 9.6832], [0.0162, 12.3344, 13.54], [8.5335, -4.9431, 1.8857], [10.9754, -5.4523, 8.1113], [8.4637, -4.944, 9.7432], [10.727, -6.1361, 13.5397], [-2.2165, 1.0838, 5.4955]]}}}, "along c": {"the hops in one period of r²SCAN's route, each in some orientation and sense": [8, 4, 3, 8, 4, 3], "limiting hop": {"r²SCAN": 8, "PBEsol": 9, "RPBE": 9}, "migration barrier, eV": {"r²SCAN": 2.35, "PBEsol": 2.04, "RPBE": 2.07, "spread": "0.32 eV, or 15% of their mean size"}, "form 1 isn't on this route, whose barrier from its own lowest form is, in eV": {"r²SCAN": 1.94, "PBEsol": 1.6, "RPBE": 1.54}, "r²SCAN migration volume": -6.8, "rates": {"r²SCAN unstable mode, i THz": 1.5, "r²SCAN Vineyard prefactor from form 1, in the fixed cell, THz": 4900.0, "doubt": "This prefactor is over a hundred times our hops' median. Higher saddles tend to have larger ones, as they soften more of the vibrations. We haven't tested whether the harmonic approximation holds there, so these rates may be far off.", "prefactor with thermal expansion, as used, THz": 460.0, "prefactor in a method with another limiting hop or lowest form, from r²SCAN's vibrations of those, with thermal expansion, as used, THz": {"PBEsol": 460.0, "RPBE": 460.0}, "log10 of the passages over one such saddle each way, per second, over the number of defects in the lowest form": {"100 °C": {"r²SCAN": -17.1, "PBEsol": -12.9, "RPBE": -13.3, "spread": 4.2}, "300 °C": {"r²SCAN": -6.0, "PBEsol": -3.3, "RPBE": -3.5, "spread": 2.7}, "400 °C": {"r²SCAN": -3.0, "PBEsol": -0.6, "RPBE": -0.8, "spread": 2.4}}}, "log10 of the defect's own diffusion coefficient at 300 °C, in cm²/s": {"r²SCAN": -20.9, "PBEsol": -18.1, "RPBE": -18.4}, "doubts": ["Some of these results are doubtful; see the notes after them."], "limiting saddle, in r²SCAN": {"moving atoms": [{"element": "Ir", "off the straight line": 0.43, "neighbours": {"Al": "1 at 2.28, 1 at 2.44, 1 at 2.48, 1 at 2.50, 3 at 2.61, 1 at 2.88, 1 at 2.96", "Ir": "1 at 2.80"}, "Bader charge": -4.89, "Bader volume": 35.1}, {"element": "Ir", "off the straight line": 0.79, "neighbours": {"Al": "2 at 2.42, 1 at 2.60, 1 at 2.62, 1 at 2.64, 1 at 2.68, 1 at 2.69, 1 at 2.72", "Ir": "1 at 2.80, 1 at 3.06"}, "Bader charge": -3.67, "Bader volume": 30.5}, {"element": "Al", "off the straight line": 0.41, "neighbours": {"Ir": "1 at 2.28, 2 at 2.48", "Al": "1 at 2.46, 3 at 2.68, 1 at 2.79, 1 at 2.84"}, "Bader charge": 2.04, "Bader volume": 5.5}, {"element": "Al", "off the straight line": 0.14, "neighbours": {"Ir": "1 at 2.52, 1 at 2.57, 1 at 2.61, 1 at 2.64", "Al": "1 at 2.73, 1 at 2.76, 1 at 2.82, 1 at 3.00, 2 at 3.02"}, "Bader charge": 1.98, "Bader volume": 6.3}, {"element": "Al", "off the straight line": 0.34, "neighbours": {"Ir": "1 at 2.42, 1 at 2.56, 1 at 2.58", "Al": "1 at 2.43, 1 at 2.63, 1 at 2.66, 1 at 2.72, 2 at 2.80, 1 at 2.94"}, "Bader charge": 1.38, "Bader volume": 8.6}], "structure": {"elements, in order": "Al144Ir49", "positions": [[-0.3728, 0.198, 2.6333], [-0.0919, 0.1112, 5.9393], [1.9215, 1.2142, 0.6044], [2.1955, 1.2769, 3.2114], [0.0897, 4.9898, 8.3459], [-0.1963, 0.0531, 9.1933], [-0.0024, -0.009, 13.5633], [-0.0578, 2.4622, 12.2475], [2.23, 1.236, 8.3686], [1.9759, 1.1682, 10.9675], [-0.1126, 2.5126, 14.8345], [6.3547, -3.6481, 1.9952], [6.4521, -3.698, 5.8472], [6.5017, -1.2928, 4.448], [8.3556, -2.4044, 0.5497], [8.7403, -2.5583, 3.1855], [6.3536, -1.222, 7.0947], [6.3462, -3.6706, 9.6687], [6.399, -3.6986, 13.5606], [6.4855, -1.2593, 12.193], [8.4676, -2.4061, 8.3615], [8.6477, -2.6313, 10.9771], [6.309, -1.1779, 14.824], [4.2117, 0.0624, 1.8557], [4.2987, -0.0147, 5.7393], [4.3322, 2.4987, 4.4772], [6.4218, 1.2672, 0.6207], [6.406, 1.2211, 3.2473], [4.3232, 2.4568, 7.105], [4.2224, 0.0051, 9.6961], [4.2555, -0.0039, 13.4592], [4.2154, 2.4654, 12.2081], [6.4392, 1.204, 8.3721], [6.3701, 1.2207, 10.9967], [4.2154, 2.4122, 14.8786], [2.2295, 3.7588, 1.9562], [2.2324, 3.7373, 5.7164], [-0.1097, 4.8571, 3.1699], [4.2984, 4.9269, 0.6053], [4.3811, 5.0267, 3.2504], [2.2228, 6.1811, 7.0792], [2.1863, 3.7143, 9.6797], [2.1163, 3.6811, 13.5644], [2.0716, 6.0999, 12.1679], [4.3362, 4.9403, 8.3458], [4.3107, 4.9513, 10.9823], [2.2081, 6.2258, 14.8058], [0.0666, 7.3738, 1.9618], [2.1218, 6.1575, 4.4282], [0.0458, 9.8319, 4.4989], [2.1339, 8.6711, 0.6208], [2.2077, 8.654, 3.2477], [0.0017, 9.8093, 7.1207], [-0.0039, 7.3274, 9.7116], [-0.0009, 7.4236, 13.5392], [0.0344, 9.9045, 12.227], [2.1416, 8.6332, 8.3708], [2.1338, 8.5977, 10.9966], [-0.0316, 9.9027, 14.8931], [10.6838, -3.5647, 0.9491], [10.7773, -4.0018, 5.8866], [10.7229, -1.294, 4.5], [0.186, 5.0004, 0.5352], [0.0963, 2.4263, 4.4488], [10.7046, -1.395, 7.0854], [10.6367, -3.9397, 9.1815], [10.6662, -3.6607, 13.7147], [10.6582, -1.2633, 12.2288], [0.0313, 7.3654, 5.8223], [-0.1483, 4.8104, 10.9358], [10.6885, -1.2901, 14.8774], [8.5205, -0.0433, 1.9699], [8.5838, -0.0411, 5.8448], [8.5672, 2.4088, 4.5232], [10.6841, 1.1509, 0.6148], [10.7038, 1.1896, 3.2573], [8.5892, 2.4739, 7.1613], [8.5379, -0.0813, 9.7657], [8.54, 0.0165, 13.6307], [8.5101, 2.3722, 12.294], [10.6715, 1.0949, 8.357], [10.6927, 1.2167, 11.0042], [8.5677, 2.5403, 14.9334], [6.48, 3.7571, 1.9299], [6.4577, 3.6945, 5.8195], [6.5604, 6.2031, 4.5317], [8.5562, 5.1102, 0.6537], [8.6097, 4.8516, 3.2477], [6.5069, 6.2039, 7.1301], [6.4532, 3.6788, 9.6725], [6.3642, 3.6714, 13.5776], [6.4564, 6.155, 12.2349], [8.5639, 4.9888, 8.4121], [8.5834, 4.7346, 11.0654], [6.4139, 6.1991, 14.8859], [4.3712, 7.4677, 1.8628], [4.3311, 7.4015, 5.76], [4.3037, 9.9203, 4.5229], [6.6371, 8.603, 0.6572], [6.4057, 8.6624, 3.259], [4.3344, 9.8365, 7.163], [4.3024, 7.4238, 9.6564], [4.254, 7.3854, 13.4711], [4.177, 9.9199, 12.301], [6.499, 8.5869, 8.4317], [6.2523, 8.7522, 11.0932], [4.3455, 9.801, 14.9372], [2.1001, 11.1649, 1.9337], [2.1744, 11.092, 5.8331], [2.0066, -1.1606, 4.5066], [4.2608, -2.4762, 0.6318], [4.2029, -2.3679, 3.2768], [2.0992, -1.2086, 7.099], [2.0799, 11.1058, 9.7582], [2.1302, 11.1006, 13.6469], [2.0955, -1.2649, 12.2229], [4.1994, -2.463, 8.3664], [4.2632, -2.4456, 11.0053], [2.1515, -1.1978, 14.8829], [10.6919, 3.5754, 1.8481], [10.7178, 3.6622, 5.8188], [10.7157, 6.03, 4.4171], [-0.0027, 12.4996, 0.6199], [-0.0222, 12.2653, 3.2249], [10.8002, 6.1383, 7.1702], [10.6838, 3.5983, 9.6405], [10.6806, 3.6898, 13.468], [10.6022, 6.2708, 12.246], [0.0297, 12.2261, 8.3774], [-0.0941, 12.4546, 10.9906], [10.6538, 6.0654, 14.7975], [8.9267, 7.5803, 2.5777], [8.7253, 7.447, 5.8736], [8.5276, -4.9689, 4.4889], [10.7062, -6.4101, 0.6193], [10.7037, -5.0346, 2.9232], [8.6252, -4.8551, 7.2324], [8.441, 7.3481, 10.8338], [8.5044, 7.3738, 13.4633], [8.5923, -5.0093, 12.2938], [9.1605, -7.0686, 8.5409], [10.7811, -6.112, 10.7933], [8.6247, -4.9146, 14.851], [0.3224, 2.6229, 7.1589], [0.0955, 2.6234, 1.8112], [2.2182, 1.2688, 5.79], [0.08, 2.4994, 9.7207], [2.1346, 1.2139, 13.5244], [6.3195, -1.1892, 1.903], [8.6038, -2.5064, 5.7879], [6.3465, -1.2201, 9.6458], [8.4783, -2.4052, 13.4936], [4.3565, 2.5325, 1.9396], [6.4507, 1.2133, 5.8131], [4.319, 2.4719, 9.6587], [6.3791, 1.2155, 13.5514], [2.2605, 6.2236, 1.8857], [4.3455, 4.9445, 5.795], [2.1874, 6.1847, 9.6318], [4.2475, 4.9186, 13.5459], [0.0416, 9.8157, 1.9552], [2.1753, 8.6156, 5.811], [-0.0015, 9.7801, 9.6703], [2.1317, 8.6481, 13.5534], [10.7084, -1.1668, 1.9327], [0.0617, 4.9128, 5.7593], [10.6614, -1.3579, 9.624], [0.0541, 4.9843, 13.456], [8.5367, 2.399, 1.982], [10.7158, 1.1995, 5.8092], [8.5535, 2.3597, 9.7172], [10.6798, 1.2359, 13.546], [6.5428, 6.2614, 2.0012], [8.5906, 4.8755, 5.8403], [6.4066, 6.1389, 9.6799], [8.5115, 4.8216, 13.6238], [4.2255, 9.939, 1.985], [6.4416, 8.6531, 5.8375], [4.2067, 9.9066, 9.7222], [6.3164, 8.6508, 13.6399], [2.0362, -1.1322, 1.9814], [4.3119, -2.4764, 5.8227], [2.0423, -1.2171, 9.6402], [4.2443, -2.4551, 13.5632], [10.6947, 5.9591, 1.8039], [0.0422, 12.2813, 5.8299], [10.5767, 6.0098, 9.8002], [0.012, 12.3208, 13.5442], [8.4891, -4.7861, 1.8345], [11.0763, -6.0031, 7.5257], [8.3706, -4.977, 9.8367], [10.7097, -6.1864, 13.5458], [-2.1007, 1.0418, 4.7755]]}}, "notes_on_the_results": {"doubts": ["Hop 9's Vineyard prefactor from form 1 is 4900 THz, about a hundredfold or more from our hops' median. With thermal expansion, as used, that hop's prefactor from that form is 460 THz. We haven't tested whether the harmonic approximation holds there, so the rates or diffusion that rest on it, in r²SCAN, PBEsol and RPBE, may be far off."]}}}, "in a cell of 144 sites, which isn't used": {"migration barrier, eV": {"in the basal plane": {"r²SCAN": 0.54, "PBEsol": 0.58, "RPBE": 0.53}, "along c": {"r²SCAN": 3.35, "PBEsol": 2.94, "RPBE": 2.8}}}, "for reference, copper's vacancy, calculated alike": {"migration barrier, eV": {"r²SCAN": 0.81, "PBEsol": 0.82, "RPBE": 0.69}}, "doubts": ["No wider cell was run, for its cost.", "Some of these results are doubtful; see the notes after them."], "notes_on_the_results": {"doubts": ["The potential's search left paths untried or unsettled that might be lower.", "Its lowest form, or one on its route, disturbs atoms half a cell apart, and so feels its own image. A larger cell could change its energies by more than in our tests. ", "From r²SCAN with 144 sites to r²SCAN with the 192 that are used, its barrier in the basal plane goes from 0.54 to 1.03 eV and its barrier along c goes from 3.35 to 2.35 eV. That may come from the cell, or from a form or route that one search missed.", "The crystal distorts easily: one vacancy or antisite can shift half of the bulk cell's atoms by about 0.07 Å or more, so its defects' energies and entropies may depend on the cell more than most crystals' do.", "In r²SCAN, PBEsol and RPBE one defect would take over 5% of the sites (stoichiometric) at some temperature up to 400 °C, so the dilute model gives no values there."]}, "run_times": ["r²SCAN relaxation of the crystal, and its stresses in each functional, in our DFT code (8 atoms): 67 s on 16 vCPUs (AMD EPYC).", "r²SCAN relaxation in our DFT code (144 atoms): 7 s on one H200.", "r²SCAN single point, with a search for lower electronic states, in our DFT code (144 atoms): 22 s on one H200.", "PBEsol single point, with a search for lower electronic states, in our DFT code (144 atoms): 13 s on one H200.", "RPBE single point, with a search for lower electronic states, in our DFT code (144 atoms): 13 s on one H200.", "r²SCAN vibrations in our DFT code, 2 runs (144 atoms): 16 s each on one H200.", "search for forms and paths on a learned potential, 2 runs (145 to 193 atoms): 9,250 to 13,416 s each on 16 vCPUs (AMD EPYC, Intel Xeon).", "r²SCAN single points on proposed structures in our DFT code, 7 runs (145 atoms): 241 to 526 s each on 16 vCPUs (AMD EPYC, Intel Xeon, Intel Xeon 6975P-C).", "r²SCAN relaxation in our DFT code, 6 runs (145 atoms): 136 to 241 s each on 16 vCPUs (AMD EPYC, Intel Xeon).", "r²SCAN climbing-image elastic band in our DFT code, 28 runs (145 to 193 atoms): 31 to 165 s each on one H100.", "r²SCAN relaxation in our DFT code, 17 runs (145 to 193 atoms): 11 to 24 s each on one H100.", "r²SCAN single point, with a search for lower electronic states, in our DFT code, 27 runs (145 to 193 atoms): 22 to 64 s each on one H100.", "PBEsol single point, with a search for lower electronic states, in our DFT code, 27 runs (145 to 193 atoms): 13 to 21 s each on one H100.", "RPBE single point, with a search for lower electronic states, in our DFT code, 27 runs (145 to 193 atoms): 14 to 38 s each on one H100.", "r²SCAN single point, with a search for lower electronic states, in our DFT code, 2 runs (145 atoms): 492 to 853 s each on 16 vCPUs (AMD EPYC, Intel Xeon).", "PBEsol single point, with a search for lower electronic states, in our DFT code, 2 runs (145 atoms): 127 to 338 s each on 16 vCPUs (AMD EPYC, Intel Xeon).", "RPBE single point, with a search for lower electronic states, in our DFT code, 2 runs (145 atoms): 112 to 181 s each on 16 vCPUs (AMD EPYC).", "r²SCAN vibrations, for some of the atoms, in our DFT code, 20 runs (145 atoms): 4,387 to 23,854 s each on 16 vCPUs (AMD EPYC, AMD EPYC 9755, AMD EPYC 9R45, Intel Xeon, Intel Xeon 6975P-C).", "r²SCAN vibrations, for some of the atoms, in our DFT code, 72 runs (145 to 193 atoms): 163 to 269 s each on one H100.", "r²SCAN vibrations in our DFT code, 2 runs (192 atoms): 22 to 24 s each on one H100.", "r²SCAN single points on proposed structures in our DFT code, 9 runs (193 atoms): 15 to 32 s each on one H100.", "search for forms and paths on a learned potential (193 atoms): 10,136 s on 32 vCPUs (AMD EPYC)."]}